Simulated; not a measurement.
{"formula": "Gd3VO7", "space_group": "C222_1", "property": "band gap", "method": {"name": "HSE06, without phonons or spin–orbit coupling", "program": "dft", "known_error": "In our tests on 25 oxides of early transition metals to which it gave 2 to 4 eV, HSE06 missed the measured gap, mostly an edge of absorption, by 0.4 eV on average, and was usually too wide."}, "notes": ["HSE06 with spin–orbit coupling isn't set up here for magnets.", "Coordinates of k are in the reciprocal axes of the conventional cell.", "The remaining notes are on the crystal's structure and ground state.", "r²SCAN can choose the wrong magnetic order, or give one to a crystal that really has none."], "caution": "The crystal's structure or ground state is in some doubt; see the notes after the results.", "structure": {"cell": {"a": 7.574, "b": 10.435, "c": 7.337}, "sites": [["Gd", "4a", 0.0502, 0, 0], ["Gd", "8c", 0.2306, 0.2726, 0.7631], ["V", "4a", 0.5086, 0, 0], ["O", "4b", 0, 0.1296, 0.25], ["O", "4b", 0, 0.556, 0.25], ["O", "4b", 0, 0.8604, 0.25], ["O", "8c", 0.1612, 0.3776, 0.0475], ["O", "8c", 0.1961, 0.3777, 0.4795]], "relaxed_in": "r²SCAN", "starting_structure": "a guess, made by putting other elements into another crystal's structure, and relaxing or resizing it with learned potentials"}, "values": {"band_gap_eV": 2.88, "gap_type": "indirect", "valence_top_at": "zone-boundary point k = (0, 1, 0)", "conduction_bottom_at": "Γ", "least_direct_gap_eV": 2.97, "least_direct_gap_at": "Γ", "band_gap_with_spin_orbit_eV": null}, "ground_state": {"method": "r²SCAN", "program": "dft", "energy_above_hull_meV_per_atom": 75, "band_gap_eV": 1.75, "magnetic_order": "antiferromagnetic", "kind_of_order_is_decided_in_this_method": false}, "notes_on_the_results": {"notes": ["The remaining notes are on the crystal's structure and ground state.", "Learned potentials relaxed some other structures of this formula and put them higher, and DFT didn't calculate them, so one may still be lower.", "The magnetic order is undecided, since the lowest states are too close to rank with confidence.", "The gap depends on the order: in r²SCAN and on the same k-points, another state, with a net moment of 7.0 μB per formula unit, has a gap that is 0.13 eV narrower."]}, "run_times": {"this_property": ["HSE06 single point with band energies (22 atoms, 36 k-points, bands at 3 k-points, spin-polarised): 1.8 min on 16 vCPUs (AMD EPYC)."]}}